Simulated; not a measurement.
{"formula": "Sc2Mg2Zn", "space_group": "I4/mmm", "property": "magnetic ground state among collinear orders", "method": {"name": "r²SCAN", "program": "dft", "known_error": "On metals with no moment on V to Ni or in an f shell in our tests, it told rightly whether a magnet has a net moment or is an antiferromagnet in 4 of 7, gave moments to 7 of 18 that have no magnetic order, and made weak magnets' moments several times too large. Its competing phases and elements may have used any of our builds. Put on one zero, their energies agreed within 0.13 meV per atom in nine of ten, but about one magnetic run in fifty ended in another state."}, "notes": ["The moments are spins alone, and a site's is that within a sphere whose radius is about 0.4 of its atom's shortest bond."], "caution": "Some of these results are doubtful; see the notes after them.", "structure": {"cell": {"a": 3.342, "c": 19.051}, "sites": [["Sc", "4e", 0, 0, 0.4149], ["Mg", "4e", 0, 0, 0.1991], ["Zn", "2a", 0, 0, 0]], "relaxed_in": "r²SCAN", "starting_structure": "a guess, made by putting other elements into another crystal's structure, and relaxing or resizing it with learned potentials"}, "values": {"magnetic_order": "antiferromagnetic", "kind_of_order_is_decided_in_this_method": true, "net_moment_μB_per_formula_unit": 0.0, "site_moments_μB": {"Sc": [0.2, -0.2]}, "list_of_orders": [{"order": "the ground state's order (spins opposed in all of the Sc–Sc pairs at 3.24 Å and none at 6.71 Å)", "energy_meV_per_magnetic_atom": -6.0}, {"order": "spins opposed in all of the Sc–Sc pairs at 3.24 Å and all at 6.71 Å", "energy_meV_per_magnetic_atom": -5.1}, {"order": "parallel spins (0.1 μB on Sc)", "energy_meV_per_magnetic_atom": 0}, {"order": "no moments", "energy_meV_per_magnetic_atom": 2.6}]}, "ground_state": {"method": "r²SCAN", "program": "dft", "energy_above_hull_meV_per_atom": 9}, "notes_on_the_results": {"notes": ["By their coarse meshes of k-points, the list's energies can be several meV off.", "Spins are opposed in all of the Sc–Sc pairs at 3.24 Å and in none at 3.34 Å. The spins form (001) layers 3.2 to 6.3 Å apart, two up and two down. DFT often gives a metal weak moments that the real one lacks, so this one's may not be real.", "This is the lowest state found from nine collinear starts. The list's distances and energies, per Sc, are from rougher runs with fewer k-points, on the structure relaxed from parallel spins. With the full k-points, and relaxed only where that promised a gain, this state lies 6.8 meV per Sc below parallel spins. Relaxing this order promised next to no gain, so its structure is the one to which the parallel start relaxed."]}}